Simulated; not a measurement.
{"property": "how strain changes a point defect's energies", "host": "β-Ga2O3", "formula": "Ga2O3", "defect": "F on a site of O paired with a vacancy of Ga", "symbol": "F_O–v_Ga", "method": "Plane-wave PAW DFT, in a supercell of 170 sites with one k-point away from Γ, Gaussian smearing of 0.01 eV and no symmetry, at 0 K and without vibrations, dispersion or spin–orbit coupling. Each charge starts from its own lowest site, structure and spin, which a search of many sites, rebonded shapes and random moves had found in r²SCAN and HSE06, without strain and with an older build. HSE06 relaxed the atoms to 0.005 eV/Å without strain, and to 0.01 at each strain of the series. DD-r²SCAN and r²SCAN each moved the atoms again, without strain. Each method has its own lattice and elastic constants, and its cutoff's middle is 510 eV in HSE06, 570 eV in DD-r²SCAN and 570 eV in r²SCAN. DD-r²SCAN is a dielectric-dependent global hybrid on r²SCAN, whose 26.5% of exact exchange is the inverse of r²SCAN's optical permittivity. G₀W₀ gives only the slope of the host's gap, on r²SCAN's orbitals and lattice and among 4×2×2 k-points, and warned that its gap or screening isn't converged. Each relaxed cell was searched for lower electronic states, with an open shell's net spin held. A strained one starts from the unstrained structure and magnetic order, so another form may come lower under strain. Dipoles come from the stress less the perfect supercell's, averaged over the defect's own symmetry. Charged formation energies have Kumagai and Oba's correction, with r²SCAN's static permittivity and its slope in the strain. Their dipoles take the band edge's own slope, in place of the program's estimated offset.", "known_error": "Against measurements, and as a share of their mean size, HSE06 missed the volumes of 12 dopants in Si, Ge, GaAs and diamond by 20% on average, the pressure shifts of 16 levels in Si, Ge, GaAs and InP by 19%, and the traceless dipoles of 6 defects in Si and diamond by 26%, with every clear sign right. Most of those levels' shifts are largely the band's own. No other host was checked, and so no oxide or nitride.", "definitions": "Strain and stress are positive in tension. The conventional cell's a lies along x and its b in the plane of x and y, and tensors are listed as xx, yy, zz, yz, xz and xy. The elastic dipole is minus the formation energy's slope in the strain, with the atoms' chemical potentials fixed. The relaxation volume is that energy's slope in the pressure, where 1 Å³ is 6.24 meV/GPa. It's the crystal's change of volume at a fixed number of sites. An atom's listed neighbours are only its nearest, and may leave out bonds that are over about a tenth longer. So these volumes and the series leave out the new site that a vacancy's atom may take elsewhere, which its formation volume and enthalpy would include. A charged defect's values depend on where its electrons go, and have the Fermi level tied to the valence band's top unless they name the conduction band. Where a strain splits either edge, dipoles and slopes take its mean, while the series takes the highest valence state and the lowest conduction one. Under biaxial strain the crystal is a film on the named plane with a free face, and under uniaxial stress a bar along the named direction with free sides, both by linear elasticity. The values hold only for the printed form and its copies under the host's symmetry. Any form on an unlike site or along an unlike bond wasn't strained, though it can lie close in energy and have slopes of the other sign.", "notes": ["By the search it can also take the charge +1, at which it wasn't strained.", "All the methods share a supercell and k-point that needn't have the host's symmetry. Where an unpaired electron has nearly equal orbitals to choose from, that can pick one or turn the dipole."], "host_crystal": {"space_group": "C2/m", "a_b_c_Å": {"HSE06": [12.279, 3.042, 5.808], "DD-r²SCAN": [12.163, 3.017, 5.77], "r²SCAN": [12.256, 3.04, 5.809]}, "β_in_HSE06_degrees": 103.8, "volume_per_atom_Å3": {"HSE06": 10.53, "DD-r²SCAN": 10.28, "r²SCAN": 10.51}, "bulk_modulus_GPa": {"HSE06": 181, "DD-r²SCAN": 197, "r²SCAN": 181}, "elastic_constants_in_HSE06_GPa": {"C11": 246, "C12": 127, "C13": 135, "C15": -19, "C22": 357, "C23": 81, "C25": 14, "C33": 358, "C35": 8, "C44": 52, "C46": 18, "C55": 76, "C66": 99}, "band_gap_eV": {"HSE06": 4.19, "DD-r²SCAN": 5.74, "r²SCAN": 3.02}, "gap_under_pressure_meV_per_GPa": {"HSE06": 46.3, "DD-r²SCAN": 44.7, "r²SCAN": 45.0, "G₀W₀": 53.8}, "dipole_to_add_per_unit_charge_for_the_conduction_band_in_HSE06_eV": [8.4, 7.8, 9.0, 0.0, -0.6, 0.0]}, "states": [{"charge": 0, "net_spin_μB": 2, "structure_in_HSE06": {"point_group_within_0.04_Å": "1", "in_words": "One F has 2 Ga at 1.95 to 1.96 Å, and lies on a site of O, which in the perfect crystal has 3 neighbours at a mean 1.91 Å. One Ga lies between the sites, with 6 O at 1.89 to 2.03 Å. A site of Ga, which in the perfect crystal has 4 neighbours at a mean 1.84 Å, is empty, with 3 O at 1.84 to 1.97 Å and 1 F at 1.92 Å from its middle. A site of Ga, which in the perfect crystal has 4 neighbours at a mean 1.84 Å, is empty, with 4 O at 1.82 to 1.97 Å from its middle. The largest moments, in μB, are 0.88 on O, 0.48 on O and 0.47 on O.", "nearest_atoms_Å": ["F -0.87 -0.04 -2.65", "Ga 0.27 0.11 0.88", "O -0.09 1.41 2.22", "O 0.64 1.42 -0.43", "O -0.02 -1.54 1.99", "O 0.56 -1.54 -0.22", "O 1.47 -0.04 4.37", "Ga -0.53 -1.58 -3.78", "O 2.29 -0.03 1.08", "O -1.74 -0.03 0.68", "Ga -0.53 1.53 -3.78"]}, "Bader_charges_and_volumes_in_HSE06": "F -0.79 e and 13.7 Å³; Ga +2.06 e and 6.9 Å³; the perfect host's Ga +2.01 e and 7.7 Å³; the perfect host's O -1.34 e and 12.4 Å³", "elastic_dipole_eV": {"HSE06": [1.6, -8.3, 2.9, 0.1, -1.9, 0.1], "DD-r²SCAN": [1.6, -8.9, 1.8, 0.1, -1.5, 0.1], "r²SCAN": [0.6, -9.5, 1.1, 0.2, -1.8, 0.1]}, "relaxation_volume_Å3": {"HSE06": -0.8, "DD-r²SCAN": -1.2, "r²SCAN": -2.0}, "slopes_of_the_formation_energy": {"meV_per_%_of_biaxial_strain": {"(0 0 1)": {"HSE06": 87, "DD-r²SCAN": 87, "r²SCAN": 99}}, "meV_per_%_of_strain_under_uniaxial_stress": {"[1 0 0]": {"HSE06": -25, "DD-r²SCAN": -30, "r²SCAN": -24}}}}, {"charge": -1, "net_spin_μB": 1, "structure_in_HSE06": {"point_group_within_0.04_Å": "m", "in_words": "One F has 2 Ga at 1.95 Å, and lies on a site of O, which in the perfect crystal has 3 neighbours at a mean 1.91 Å. One Ga lies between the sites, with 6 O at 1.96 to 2.04 Å. A site of Ga, which in the perfect crystal has 4 neighbours at a mean 1.84 Å, is empty, with 3 O at 1.82 to 1.97 Å and 1 F at 1.94 Å from its middle. A site of Ga, which in the perfect crystal has 4 neighbours at a mean 1.84 Å, is empty, with 4 O at 1.80 to 1.98 Å from its middle. The largest moments, in μB, are 0.87 on O.", "nearest_atoms_Å": ["F -0.88 0.00 -2.66", "Ga 0.28 0.00 0.89", "O -0.08 1.42 2.20", "O -0.08 -1.43 2.20", "O 0.64 -1.43 -0.40", "O 0.64 1.43 -0.40", "O 1.50 -0.01 4.39", "Ga -0.52 -1.55 -3.77", "Ga -0.53 1.57 -3.78", "O -1.75 0.00 0.68", "O 2.31 0.00 1.09"]}, "Bader_charges_and_volumes_in_HSE06": "F -0.79 e and 13.4 Å³; Ga +2.06 e and 6.9 Å³", "elastic_dipole_eV": {"HSE06": [-1.5, -12.3, 2.9, 0.0, -3.7, 0.0], "DD-r²SCAN": [-1.8, -13.2, 1.9, 0.0, -3.5, 0.0], "r²SCAN": [-1.6, -12.5, 1.0, 0.0, -3.5, 0.0]}, "relaxation_volume_Å3": {"HSE06": -3.1, "DD-r²SCAN": -3.4, "r²SCAN": -3.7}, "relaxation_volume_with_the_Fermi_level_at_the_conduction_band_Å3": {"HSE06": -10.5, "DD-r²SCAN": -10.6, "r²SCAN": -10.9}, "slopes_of_the_formation_energy": {"meV_per_%_of_biaxial_strain": {"(0 0 1)": {"HSE06": 160, "DD-r²SCAN": 167, "r²SCAN": 153}}, "meV_per_%_of_strain_under_uniaxial_stress": {"[1 0 0]": {"HSE06": 0, "DD-r²SCAN": -2, "r²SCAN": -5}}}}, {"charge": -2, "net_spin_μB": 0, "structure_in_HSE06": {"point_group_within_0.1_Å": "m", "in_words": "One F has 2 Ga at 1.96 Å, and lies on a site of O, which in the perfect crystal has 3 neighbours at a mean 1.91 Å. One Ga lies between the sites, with 6 O at 1.92 to 2.06 Å. One Ga lies between the sites, with 4 O at 1.87 to 1.92 Å and 2 O at 2.19 to 2.20 Å. A site of Ga, which in the perfect crystal has 4 neighbours at a mean 1.84 Å, is empty, with 4 O at 1.76 to 1.96 Å from its middle. A site of Ga, which in the perfect crystal has 4 neighbours at a mean 1.84 Å, is empty, with 3 O at 1.84 to 1.91 Å and 1 F at 1.92 Å from its middle. A site of Ga, which in the perfect crystal has 4 neighbours at a mean 1.84 Å, is empty, with 4 O at 1.79 to 2.03 Å from its middle.", "nearest_atoms_Å": ["Ga -0.15 -0.01 2.46", "Ga 0.66 0.01 -0.64", "F -0.46 0.02 -4.10", "O 0.32 1.37 0.81", "O 0.31 -1.38 0.81", "O -1.84 0.00 1.67", "O 1.04 -1.45 -1.82", "O 1.03 1.47 -1.82", "O -0.31 1.50 3.64", "O 1.71 -0.01 2.94", "O -0.31 -1.52 3.64", "O -1.34 0.00 -0.85", "O 2.70 0.00 -0.36", "Ga -0.11 1.57 -5.24", "Ga -0.10 -1.55 -5.21", "O -2.85 0.00 4.83"]}, "Bader_charges_and_volumes_in_HSE06": "F -0.79 e and 13.5 Å³; Ga +2.05 e and 6.9 Å³; Ga +2.01 e and 7.0 Å³", "elastic_dipole_eV": {"HSE06": [4.1, -15.2, 8.1, 0.0, -0.6, 0.0], "DD-r²SCAN": [3.6, -16.7, 7.2, 0.0, -0.2, 0.0], "r²SCAN": [3.9, -15.2, 6.4, 0.0, 0.2, 0.0]}, "relaxation_volume_Å3": {"HSE06": -0.3, "DD-r²SCAN": -1.1, "r²SCAN": -0.8}, "relaxation_volume_with_the_Fermi_level_at_the_conduction_band_Å3": {"HSE06": -15.2, "DD-r²SCAN": -15.4, "r²SCAN": -15.2}, "slopes_of_the_formation_energy": {"meV_per_%_of_biaxial_strain": {"(0 0 1)": {"HSE06": 162, "DD-r²SCAN": 177, "r²SCAN": 153}}, "meV_per_%_of_strain_under_uniaxial_stress": {"[1 0 0]": {"HSE06": -58, "DD-r²SCAN": -60, "r²SCAN": -63}}}}], "levels": [{"transition": "(0/-1)", "above_the_valence_band_eV": {"HSE06": 1.21, "DD-r²SCAN": 1.85, "r²SCAN": 0.48}, "growth_of_its_distance_from_the_valence_band_meV_per_GPa": {"HSE06": -14, "DD-r²SCAN": -14, "r²SCAN": -10}, "growth_of_its_distance_from_the_conduction_band_meV_per_GPa": {"HSE06": 60, "DD-r²SCAN": 59, "r²SCAN": 55}}, {"transition": "(-1/-2)", "above_the_valence_band_eV": {"HSE06": 2.05, "DD-r²SCAN": 2.96, "r²SCAN": 1.24}, "growth_of_its_distance_from_the_valence_band_meV_per_GPa": {"HSE06": 17, "DD-r²SCAN": 15, "r²SCAN": 18}, "growth_of_its_distance_from_the_conduction_band_meV_per_GPa": {"HSE06": 29, "DD-r²SCAN": 30, "r²SCAN": 27}}], "agreement_of_the_methods": "Each of the defect's volumes and slopes has 3 methods. Of the 14 that aren't close to zero, they agree on every sign, and their range is a median 13% of the largest size. They agree on the order of the charges' volumes.", "series_in_HSE06": {"hydrostatic_pressure": {"volume_change_%": [-1.5, 0.0, 1.5], "pressure_GPa": [2.8, 0.0, -2.63], "band_gap_eV": [4.316, 4.19, 4.065], "charge_0": {"change_in_formation_energy_meV": [-22, 0, 6], "mean_distance_from_F_to_its_2_nearest_Ga_Å": [1.955, 1.958, 1.96], "mean_distance_from_an_empty_site_of_Ga_to_its_neighbours_less_any_that_has_left_its_site_Å": [1.877, 1.895, 1.915]}, "charge_-1": {"change_in_formation_energy_meV": [-62, 0, 44], "mean_distance_from_F_to_its_2_nearest_Ga_Å": [1.949, 1.952, 1.954], "mean_distance_from_an_empty_site_of_Ga_to_its_neighbours_less_any_that_has_left_its_site_Å": [1.864, 1.883, 1.903]}, "charge_-2": {"change_in_formation_energy_meV": [-19, 0, -1], "mean_distance_from_F_to_its_2_nearest_Ga_Å": [1.954, 1.957, 1.96], "mean_distance_from_an_empty_site_of_Ga_to_its_neighbours_less_any_that_has_left_its_site_Å": [1.855, 1.872, 1.889]}, "(0/-1)_above_the_valence_band_eV": [1.169, 1.209, 1.247], "(-1/-2)_above_the_valence_band_eV": [2.089, 2.046, 2.001]}, "biaxial_strain_on_(0 0 1)": {"strain_%": [-2.0, -1.0, 0.0, 1.0, 2.0], "stress_GPa": [-7.17, -3.62, 0.0, 3.62, 7.17], "volume_change_per_unit_strain": 1.39, "band_gap_eV": [4.386, 4.293, 4.19, 4.038, 3.861], "rise_of_the_valence_top_beyond_its_mean_slope_meV": [-2, -1, 0, 41, 98], "charge_0": {"change_in_formation_energy_meV": [-190, -92, 0, 81, 148], "mean_distance_from_F_to_its_2_nearest_Ga_Å": [1.951, 1.954, 1.958, 1.963, 1.968], "mean_distance_from_an_empty_site_of_Ga_to_its_neighbours_less_any_that_has_left_its_site_Å": [1.877, 1.886, 1.895, 1.906, 1.917]}, "charge_-1": {"change_in_formation_energy_meV": [-330, -164, 0, 114, 199], "mean_distance_from_F_to_its_2_nearest_Ga_Å": [1.945, 1.948, 1.952, 1.957, 1.963], "mean_distance_from_an_empty_site_of_Ga_to_its_neighbours_less_any_that_has_left_its_site_Å": [1.865, 1.873, 1.883, 1.894, 1.906]}, "charge_-2": {"change_in_formation_energy_meV": [-375, -177, 0, 66, 66], "mean_distance_from_F_to_its_2_nearest_Ga_Å": [1.95, 1.952, 1.957, 1.962, 1.968], "mean_distance_from_an_empty_site_of_Ga_to_its_neighbours_less_any_that_has_left_its_site_Å": [1.851, 1.861, 1.872, 1.884, 1.897]}, "(0/-1)_above_the_valence_band_eV": [1.069, 1.137, 1.209, 1.242, 1.26], "(-1/-2)_above_the_valence_band_eV": [2.001, 2.034, 2.046, 1.998, 1.913]}, "uniaxial_stress_along_[1 0 0]": {"strain_%": [-1.0, 0.0, 1.0], "stress_GPa": [-1.6, 0.0, 1.59], "volume_change_per_unit_strain": 0.39, "band_gap_eV": [4.221, 4.19, 4.157], "charge_0": {"change_in_formation_energy_meV": [26, 0, -25], "mean_distance_from_F_to_its_2_nearest_Ga_Å": [1.961, 1.958, 1.955], "mean_distance_from_an_empty_site_of_Ga_to_its_neighbours_less_any_that_has_left_its_site_Å": [1.895, 1.895, 1.897]}, "charge_-1": {"change_in_formation_energy_meV": [1, 0, -3], "mean_distance_from_F_to_its_2_nearest_Ga_Å": [1.955, 1.952, 1.949], "mean_distance_from_an_empty_site_of_Ga_to_its_neighbours_less_any_that_has_left_its_site_Å": [1.882, 1.883, 1.885]}, "charge_-2": {"change_in_formation_energy_meV": [58, 0, -67], "mean_distance_from_F_to_its_2_nearest_Ga_Å": [1.96, 1.957, 1.954], "mean_distance_from_an_empty_site_of_Ga_to_its_neighbours_less_any_that_has_left_its_site_Å": [1.87, 1.872, 1.874]}, "(0/-1)_above_the_valence_band_eV": [1.184, 1.209, 1.231], "(-1/-2)_above_the_valence_band_eV": [2.102, 2.046, 1.982]}}, "run_times": ["HSE06 relaxation and search for lower states of the perfect supercell, in the DFT code (170 atoms): 29 s on one H200.", "HSE06 relaxation and search for lower states, in the DFT code, 3 runs (169 atoms): 37 to 50 s each on one H200.", "HSE06 relaxations and searches for lower states under strain of the perfect supercell, in the DFT code, 2 runs (170 atoms): 53 to 57 s each on one H200.", "HSE06 relaxations and searches for lower states under strain of the perfect supercell, in the DFT code (170 atoms): 91 s on one H100.", "HSE06 relaxations and searches for lower states under strain, in the DFT code, 3 runs (169 atoms): 187 to 261 s each on one H200.", "DD-r²SCAN relaxation and search for lower states of the perfect supercell, in the DFT code (170 atoms): 42 s on one H200.", "DD-r²SCAN relaxation and search for lower states, in the DFT code (169 atoms): 80 s on one H100.", "DD-r²SCAN relaxation and search for lower states, in the DFT code, 2 runs (169 atoms): 37 to 56 s each on one H200.", "r²SCAN relaxation and search for lower states of the perfect supercell, in the DFT code (170 atoms): 139 s on 8 vCPUs (AMD EPYC).", "r²SCAN relaxation and search for lower states, in the DFT code, 3 runs (169 atoms): 208 to 410 s each on 8 vCPUs (AMD EPYC, Intel Xeon)."]}